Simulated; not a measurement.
{"material": "P6₃/mmc Lu(0001) on P-6m2 InSe(0001)", "family": "metals on semiconductors and insulators", "design": {"substrate": "InSe P-6m2", "film": "Lu", "fit": 1}, "method": "One abrupt interface between two stoichiometric slabs in vacuum, at 0 K, with the film strained to the substrate. Indices are on the axes of each space group's standard setting. Each crystal was relaxed beforehand in r²SCAN+rVV10 in VASP. The learned potential PET-MAD ranked its faces and endings, and with D3 chose the arrangement, and but for magnetic metals and some other magnets set the film's thinning and inner displacements and each slab's far face, which DFT holds as they are. r²SCAN+rVV10 in our DFT code (PAW, 480 eV, dipole correction) relaxed up to 6 Å on each side of the interface, and the same atoms of each slab alone, for up to three pairs of endings. The values are those of the pair with the highest work of separation less the cost of its two cuts, which is the potential's less what the bare slabs gain in DFT. Band edges are those of the unstrained bulk crystals in HSE06, plus any spin–orbit shift from r²SCAN in VASP, lined up by the atoms' potentials in each slab's middle, and followed to the interface along any field there.", "check_against_measurements": {"summary": "The barriers were compared with published measurements on 249 pairs, whatever face was measured and with a pair's two barriers related by its measured gap, and were 0.45 eV off for electrons and 0.53 for holes (root mean square), with the largest misses on wide gaps. Their differences between two substrates under one metal beat predicting none, though for electrons only narrowly without the gaps of over 5 eV, but those between two metals on one substrate didn't: they were 0.44 eV off against 0.38, though 70% of those measured at 0.2 eV or more had the right sign. The works were compared with those of 62 pairs, mostly from liquid drops on ceramics or glass and then raised by 28% (the median by which the solid metals' calculated surface energies exceed their liquids' measured surface tensions), and were 0.76 J/m² too high on average, most of all on nitrides, SiC and diamond, and their differences were worse than predicting none (1.04 against 0.54 J/m²). The dipole is unchecked. Where two metals' barriers were calculated to differ by 0.65 eV or more, the measured difference was typically a third of that, so a ranking of metals is the calculation's, and may not hold in real contacts. The 25 electron barriers that were calculated at 0.6 eV or less, with 1.5 eV or more for holes, were 0.5 eV too low on average. About a fifth of the library was added after this comparison: most of its magnets, ordered alloys and semimetals, every crystal of over 24 atoms, and those with Pr, Nd or a noble gas. Eleven electron barriers with those metals, seven of them Cr's, were then 0.77 eV off, or 0.43 without Cr on BN, which was 2.2 eV too low. Three more were stopped unfinished.", "properties": {"electron barrier": {"bar": "missed, with an error in a change of substrate of 0.63 eV, against a bar of 0.40 and 1.31 for predicting no change", "least_change_taken_as_resolved": "0.65 eV"}, "hole barrier": {"bar": "missed, with an error in a change of substrate of 0.80 eV, against a bar of 0.40 and 1.71 for predicting no change", "least_change_taken_as_resolved": "0.8 eV"}}, "failed": {"a barrier's change between two metals on one substrate": "an error of 0.44 eV, against a bar of 0.40 and 0.38 for predicting no change", "work of separation": "an error in a change of 1.04 J/m², against a bar of 0.45 and 0.54 for predicting no change"}}, "known_limit": "Against measurements of liquid metals on crystals with a gap, this method's works of separation did worse than predicting no change. They are those of ideal, clean faces, and can be many times the measured ones, above all on diamond, SiC and nitrides. Where our DFT code holds a lanthanide's 4f shell in the core, it uses pslibrary's PAW files with an added f projector. That projector was set by agreement with VASP, so a repeat in VASP isn't wholly independent.", "warnings": ["The 4f electrons of Lu are held in the core, as for a trivalent atom, by pslibrary's PAW files with an added f projector that was set by agreement with VASP.", "Nothing tests how far the two crystals would react in time, or whether this interface could be grown. Other faces, endings or oxygen contents can give very different values."], "caution": "Some of these results are doubtful; see the notes after them.", "substrate": {"formula": "InSe", "space_group": "P-6m2", "lattice_lengths_A": [4.026, 4.026, 16.891], "face": "(0001)", "cells_in_the_ending": 1, "outer_planes_before_relaxing": "Se, In at 1.3 Å", "on_the_relaxed_bare_face": "each element's outermost atom lies at a depth of 0.0 Å for Se and 1.3 Å for In", "hse06_gap_eV": 1.1, "r2scan_rvv10_gap_without_spin_orbit_coupling_eV": 0.79, "spin_orbit_coupling_included": true, "bare_ionisation_energy_eV": 5.66, "bare_electron_affinity_eV": 4.56}, "film": {"formula": "Lu", "space_group": "P6_3/mmc", "lattice_lengths_A": [3.5, 3.5, 5.46], "face": "(0001)", "cells_in_the_ending": 1, "outer_planes_before_relaxing": "Lu, Lu at 2.7 Å", "note": "The lattice lengths are the unstrained crystal's, and the bare levels the strained film's.", "bare_work_function_eV": 3.61}, "fit": "4 cells of Lu(0001) on 3 of InSe(0001), with [2-1-10] along [1-100], in 42.1 Å² and 68 atoms; the film is strained by −0.4% and −0.4% in the plane and +0.2% along its normal", "values": {"electron_barrier_eV": 0.79, "hole_barrier_eV": 0.31, "work_of_separation_J_per_m2": 2.19, "shortest_distance_across_A": 2.58, "interface_dipole_eV": -1.75}, "standard_errors": {}, "definitions": {"electron_barrier_eV": "The substrate's conduction edge less the Fermi level.", "hole_barrier_eV": "The Fermi level less the substrate's valence edge.", "work_of_separation_J_per_m2": "The energy to part the interface into two relaxed slabs, with the film still strained.", "shortest_distance_across_A": "The shortest distance between an atom of the substrate and one of the film.", "interface_dipole_eV": "How far joining raises the film's levels against the substrate's, from where a common vacuum level puts them."}, "search": ["the learned potential PET-MAD, with D3's dispersion, relaxed 32 placings, and has a work of separation of 2.06 J/m² for this one", "InSe ends, before relaxing and in one cell of its face, in Se, In at 1.3 Å", "Lu ends, before relaxing and in one cell of its face, in Lu, Lu at 2.7 Å"], "other_endings": [], "bonding": "shortest distance across 2.58 Å (Lu–Se, the film's atom first); contacts within 1.17 times their covalent radii and 0.7 Å of both atoms' shortest: Lu–Se 19.0 per nm² at 2.58–3.11 Å", "structure": {"cell_A": [[0.0, 6.973, 0.0], [-6.039, -3.487, 0.0], [0.0, 0.0, 57.6]], "symbols": "Se In In Se Se In In Se Se In In Se Se In In Se Se In In Se Se In In Se Se In In Se Se In In Se Se In In Se Se In In Se Se In In Se Se In In Se Lu Lu Lu Lu Lu Lu Lu Lu Lu Lu Lu Lu Lu Lu Lu Lu Lu Lu Lu Lu", "substrate_atoms": 48, "positions_from_the_learned_potential_A": [[-4.02, 0.01, 6.99], [-4.02, 2.33, 8.26], [-4.03, 2.32, 11.05], [-4.03, -0.0, 12.32], [-2.01, 1.16, 15.44], [-4.03, -0.0, 16.71], [-4.03, -0.0, 19.49], [-2.01, 1.16, 20.76], [-4.03, -0.0, 23.88], [-4.03, 2.32, 25.15], [-4.03, 2.32, 27.94], [-4.03, -0.0, 29.21], [-2.01, 1.16, 32.33], [-4.03, 0.01, 33.62], [-2.1, -1.19, 35.88], [-4.21, -2.41, 37.68], [-6.03, -3.48, 6.99], [-6.03, -1.16, 8.26], [0.0, 2.32, 11.05], [0.0, 0.0, 12.32], [-4.03, -2.32, 15.44], [0.0, 0.0, 16.71], [0.0, 0.0, 19.49], [-4.03, -2.32, 20.76], [0.0, 0.0, 23.88], [0.0, 2.32, 25.15], [0.0, 2.32, 27.94], [0.0, 0.0, 29.21], [-4.03, -2.32, 32.33], [-0.01, -0.0, 33.65], [-4.04, 2.37, 35.79], [-5.9, 1.22, 37.82], [-2.01, 3.49, 6.99], [-2.01, -1.16, 8.26], [-2.01, 5.81, 11.05], [-2.01, 3.49, 12.32], [0.0, 4.65, 15.44], [-2.01, 3.49, 16.71], [-2.01, 3.49, 19.49], [0.0, 4.65, 20.76], [-2.01, 3.49, 23.88], [-2.01, 5.81, 25.15], [-2.01, 5.81, 27.94], [-2.01, 3.49, 29.21], [0.0, 4.65, 32.33], [-2.01, 3.48, 33.62], [-6.02, -1.16, 35.77], [-1.9, 1.21, 37.8], [-0.68, 3.05, 50.61], [-1.68, 4.8, 47.97], [-0.67, 3.06, 45.25], [-1.6, 4.79, 42.57], [-0.69, 2.96, 39.75], [-0.68, 6.53, 50.61], [-1.68, 1.31, 47.97], [-0.67, 6.54, 45.25], [-1.71, 1.29, 42.53], [-0.65, 6.57, 39.71], [-3.7, 1.3, 50.61], [-4.7, 3.05, 47.97], [-3.69, 1.31, 45.25], [-4.73, 3.04, 42.58], [-3.79, 1.33, 39.77], [-3.7, 4.79, 50.61], [-4.7, -0.43, 47.97], [-3.69, 4.8, 45.25], [-4.74, -0.4, 42.58], [-3.66, 4.81, 40.22]], "relaxed_positions_A": [[-4.02, 0.01, 6.99], [-4.02, 2.33, 8.26], [-4.03, 2.32, 11.05], [-4.03, 0.0, 12.32], [-2.01, 1.16, 15.44], [-4.03, 0.0, 16.71], [-4.03, 0.0, 19.49], [-2.01, 1.16, 20.76], [-4.03, 0.0, 23.88], [-4.03, 2.32, 25.15], [-4.03, 2.32, 27.94], [-4.03, 0.0, 29.21], [-2.01, 1.16, 32.33], [-4.03, 0.01, 33.64], [-2.02, -1.18, 35.82], [-4.44, -2.54, 37.73], [-6.03, -3.48, 6.99], [-6.03, -1.16, 8.26], [0.0, 2.32, 11.05], [0.0, 0.0, 12.32], [-4.03, -2.32, 15.44], [0.0, 0.0, 16.71], [0.0, 0.0, 19.49], [-4.03, -2.32, 20.76], [0.0, 0.0, 23.88], [0.0, 2.32, 25.15], [0.0, 2.32, 27.94], [0.0, 0.0, 29.21], [-4.03, -2.32, 32.33], [-0.0, -0.0, 33.64], [-4.01, 2.34, 35.76], [-5.88, 1.14, 37.77], [-2.01, 3.49, 6.99], [-2.01, -1.16, 8.26], [-2.01, 5.81, 11.05], [-2.01, 3.49, 12.32], [0.0, 4.65, 15.44], [-2.01, 3.49, 16.71], [-2.01, 3.49, 19.49], [0.0, 4.65, 20.76], [-2.01, 3.49, 23.88], [-2.01, 5.81, 25.15], [-2.01, 5.81, 27.94], [-2.01, 3.49, 29.21], [0.0, 4.65, 32.33], [-2.01, 3.48, 33.64], [-6.0, -1.18, 35.74], [-1.93, 1.26, 37.82], [-0.62, 3.06, 50.63], [-1.62, 4.81, 47.99], [-0.61, 3.07, 45.27], [-1.54, 4.82, 42.55], [-0.62, 2.98, 39.77], [-0.62, 6.55, 50.63], [-1.62, 1.33, 47.99], [-0.61, 6.56, 45.27], [-1.64, 1.31, 42.58], [-0.52, 6.6, 39.58], [-3.64, 1.32, 50.63], [-4.64, 3.07, 47.99], [-3.63, 1.33, 45.27], [-4.65, 3.08, 42.57], [-3.76, 1.34, 39.8], [-3.64, 4.81, 50.63], [-4.64, -0.42, 47.99], [-3.63, 4.82, 45.27], [-4.66, -0.4, 42.58], [-3.54, 4.86, 40.11]], "largest_force_eV_per_A": 0.038}, "notes_on_the_results": {"warnings": ["The joined cell has rearranged, moving an atom of Se in InSe by 4.2 Å, and another search could end elsewhere."]}, "run_times": ["structure search with the learned potential PET-MAD and D3 (68 atoms): 97 s on 16 vCPUs (AMD EPYC).", "r²SCAN+rVV10 potentials and edges of a bulk crystal in our DFT code (8 atoms): 7 s on 16 vCPUs (AMD EPYC).", "HSE06 band edges of a bulk crystal in our DFT code (8 atoms): 10 s on 16 vCPUs (AMD EPYC).", "r²SCAN+rVV10 relaxation of a slab in our DFT code, 2 runs (20 to 68 atoms): 42 to 1,455 s each on 16 vCPUs (AMD EPYC).", "r²SCAN+rVV10 single point of a slab in our DFT code, 2 runs (20 to 68 atoms): 49 to 1,002 s each on 16 vCPUs (AMD EPYC).", "r²SCAN+rVV10 relaxation of a slab in our DFT code (48 atoms): 70 s on 16 vCPUs (AMD EPYC).", "r²SCAN+rVV10 single point of a slab in our DFT code (48 atoms): 101 s on 16 vCPUs (AMD EPYC)."]}